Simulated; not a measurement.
{"material": "P6₃mc ZnO(11-20) on I-42d AgGaTe₂(101)", "family": "junctions of semiconductors and insulators", "design": {"substrate": "AgGaTe2", "film": "ZnO", "fit": 1}, "method": "One abrupt interface between two stoichiometric slabs in vacuum, at 0 K, with the film strained to the substrate. Indices are on the axes of each space group's standard setting. Each crystal was relaxed beforehand in r²SCAN+rVV10 in VASP. The learned potential PET-MAD ranked its faces and endings, and with D3 chose the arrangement, and but for magnetic metals and some other magnets set the film's thinning and inner displacements and each slab's far face, which DFT holds as they are. r²SCAN+rVV10 in our DFT code (PAW, 480 eV, dipole correction) relaxed up to 6 Å on each side of the interface, and the same atoms of each slab alone, for up to three pairs of endings. The values are those of the pair with the highest work of separation less the cost of its two cuts, which is the potential's less what the bare slabs gain in DFT. Band edges are those of the unstrained bulk crystals in HSE06, plus any spin–orbit shift from r²SCAN in VASP, lined up by the atoms' potentials in each slab's middle, and followed to the interface along any field there.", "check_against_measurements": {"summary": "The valence offsets were compared with published measurements on 103 pairs, whatever face was measured, and the conduction offsets on 40, many of them derived from measured gaps. They were 0.91 and 0.93 eV off (root mean square). Half of the valence offsets were within 0.38 eV, but 19 missed by over 1 eV, and the worst by 3.9 eV. Sorted afterwards, those with a face that is said to be made neutral by a partly filled plane, or with a warning of a field, did no better than predicting no change, and those with a gap of over 6 eV were about 1.2 eV off. The work and the dipole are unchecked. About a fifth of the library was added after this comparison: most of its magnets, ordered alloys and semimetals, every crystal of over 24 atoms, and those with Pr, Nd or a noble gas.", "properties": {"valence offset": {"bar": "missed, with a mean error in a change of 0.92 eV, against a bar of 0.35 and 1.76 for predicting no change", "least_change_taken_as_resolved": "0.95 eV"}, "conduction offset": {"bar": "missed, with a mean error in a change of 0.70 eV, against a bar of 0.35 and 1.42 for predicting no change", "least_change_taken_as_resolved": "0.95 eV"}}}, "known_limit": "Our DFT code often warns that a k-mesh, which is shifted off Γ, lacks the crystal's symmetry. For 107 bulk crystals with that warning, the HSE06 gaps were within 0.1 eV of VASP's. Its effect on the slabs is untested.", "warnings": ["Nothing tests how far the two crystals would react in time, or whether this interface could be grown. Other faces, endings or oxygen contents can give very different values."], "caution": "Some of these results are doubtful; see the notes after them.", "substrate": {"formula": "AgGaTe2", "space_group": "I-42d", "lattice_lengths_A": [6.32, 6.32, 12.068], "face": "(101)", "cells_in_the_ending": 1, "outer_planes_before_relaxing": "Te, Ga at 0.6 Å, Te at 1.3 Å, Ga at 2.0 Å", "on_the_relaxed_bare_face": "each element's outermost atom lies at a depth of 0.0 Å for Te, 1.2 Å for Ga and 3.2 Å for Ag", "hse06_gap_eV": 1.06, "r2scan_rvv10_gap_without_spin_orbit_coupling_eV": 0.77, "spin_orbit_coupling_included": true, "bare_ionisation_energy_eV": 5.22, "bare_electron_affinity_eV": 4.16}, "film": {"formula": "ZnO", "space_group": "P6_3mc", "lattice_lengths_A": [3.232, 3.232, 5.202], "face": "(11-20)", "cells_in_the_ending": 1, "outer_planes_before_relaxing": "Zn₂O₂, Zn₂O₂ at 1.6 Å", "on_the_relaxed_bare_face": "each element's outermost atom lies at a depth of 0.0 Å for O and 0.2 Å for Zn", "note": "The lattice lengths are the unstrained crystal's, and the bare levels the strained film's.", "hse06_gap_eV": 2.52, "r2scan_rvv10_gap_without_spin_orbit_coupling_eV": 1.19, "spin_orbit_coupling_included": true, "bare_ionisation_energy_eV": 7.15, "bare_electron_affinity_eV": 4.63}, "fit": "3 cells of ZnO(11-20) on 2 of AgGaTe₂(101), with [1-10-1] along [11-1], in 86.1 Å² and 232 atoms; the film is strained by +2.7% and −4.1% in the plane and +0.6% along its normal", "values": {"valence_offset_eV": -2.23, "conduction_offset_eV": -0.77, "work_of_separation_J_per_m2": 0.72, "shortest_distance_across_A": 1.87, "interface_dipole_eV": -0.31, "alignment": "staggered (type II), with the lower conduction edge in ZnO and the higher valence edge in AgGaTe₂"}, "standard_errors": {"valence_offset_eV": 0.2, "conduction_offset_eV": 0.2, "interface_dipole_eV": 0.2}, "definitions": {"valence_offset_eV": "The film's valence edge less the substrate's.", "conduction_offset_eV": "The film's conduction edge less the substrate's.", "work_of_separation_J_per_m2": "The energy to part the interface into two relaxed slabs, with the film still strained.", "shortest_distance_across_A": "The shortest distance between an atom of the substrate and one of the film.", "interface_dipole_eV": "How far joining raises the film's levels against the substrate's, from where a common vacuum level puts them.", "standard_errors": "Rough allowances for tied endings, a field in a slab, charge in r²SCAN's bands or a semimetal's gap on the k-mesh. They aren't statistical, and leave out the method's own error."}, "search": ["the learned potential PET-MAD, with D3's dispersion, relaxed 32 placings of 2 pairs of endings, and has a work of separation of 0.67 J/m² for this one", "AgGaTe₂ ends, before relaxing and in one cell of its face, in Te, Ga at 0.6 Å, Te at 1.3 Å, Ga at 2.0 Å", "ZnO ends, before relaxing and in one cell of its face, in Zn₂O₂, Zn₂O₂ at 1.6 Å"], "other_endings": ["in the same DFT with AgGaTe₂ ending in Ag, Te at 0.7 Å, Ag at 1.4 Å, Te at 2.2 Å, which ranks 0.12 J/m² behind: valence offset −1.54 eV, conduction offset −0.08 eV, dipole +0.49 eV and work of separation 0.61 J/m², with a bare ionisation energy of 5.11 eV for AgGaTe₂ and O–Ag nearest across (its joined cell's furthest atom, of Ag, moved 1.19 Å; less sure, for a rearranged bare slab)"], "bonding": "shortest distance across 1.87 Å (O–Ga, the film's atom first); contacts within 1.17 times their covalent radii and 0.7 Å of both atoms' shortest: O–Ga 2.3 per nm² at 1.87–1.90 Å, Zn–Te 3.5 per nm² at 2.53–2.77 Å", "structure": {"cell_A": [[-3.16, 6.811, 0.0], [-9.479, -6.811, 0.0], [0.0, 0.0, 57.6]], "symbols": "Ag Te Ag Te Ga Te Ga Te Ag Te Ag Te Ga Te Ga Te Ag Te Ag Te Ga Te Ga Te Ag Te Ag Te Ga Te Ga Te Ag Te Ag Te Ga Te Ga Te Ag Te Ag Te Ga Te Ga Te Ag Te Ag Te Ga Te Ga Te Ag Te Ag Te Ga Te Ga Te Zn Zn O O Zn Zn O O Zn Zn O O Zn Zn O O Zn Zn O O Zn Zn O O Zn Zn O O Zn Zn O O Zn Zn O O Zn Zn O O Zn Zn O O Zn Zn O O Zn Zn O O Zn Zn O O Zn Zn O O Zn Zn O O Zn Zn O O Zn Zn O O Zn Zn O O Zn Zn O O Zn Zn O O Zn Zn O O Zn Zn O O Zn Zn O O Zn Zn O O Zn Zn O O Zn Zn O O Zn Zn O O Zn Zn O O Zn Zn O O Zn Zn O O Zn Zn O O Zn Zn O O Zn Zn O O Zn Zn O O Zn Zn O O Zn Zn O O Zn Zn O O Zn Zn O O Zn Zn O O Zn Zn O O Zn Zn O O", "substrate_atoms": 64, "positions_from_the_learned_potential_A": [[-9.64, -4.25, 7.55], [-2.21, 4.02, 6.83], [-9.83, -1.41, 8.26], [-4.58, 1.2, 8.74], [-3.07, 3.36, 9.19], [-7.75, -1.42, 10.01], [-9.47, -6.11, 10.68], [-1.57, 2.71, 11.27], [-9.48, -1.98, 12.09], [-4.85, 0.09, 12.79], [-3.16, 2.15, 13.49], [-7.9, -2.54, 14.29], [-3.16, 6.29, 14.89], [-1.47, 1.55, 15.59], [-9.48, -3.19, 16.29], [-11.06, -1.17, 16.89], [-3.16, 0.95, 17.69], [-4.85, 3.02, 18.39], [-3.16, 5.09, 19.09], [-1.58, 0.4, 19.89], [-9.48, -4.4, 20.49], [-10.95, -2.33, 21.19], [-9.48, -0.26, 21.89], [-4.74, 1.76, 22.49], [-3.25, 3.94, 23.25], [-7.95, -0.79, 23.95], [-9.39, -5.73, 24.73], [-10.96, -3.53, 25.25], [-9.5, -1.46, 25.93], [-4.6, 0.65, 26.94], [-2.87, 2.61, 27.34], [-8.07, -2.2, 27.95], [-6.48, 2.56, 7.55], [-5.37, -2.79, 6.83], [-3.51, -1.41, 8.26], [-10.9, 1.2, 8.74], [-6.23, -3.45, 9.19], [-4.59, 5.39, 10.01], [-6.31, 0.7, 10.68], [-7.89, 2.71, 11.27], [-3.16, -1.98, 12.09], [-11.17, 0.09, 12.79], [-9.48, 2.15, 13.49], [-4.74, 4.28, 14.29], [-6.32, -0.52, 14.89], [-7.79, 1.55, 15.59], [-6.32, 3.62, 16.29], [-4.74, -1.17, 16.89], [-9.48, 0.95, 17.69], [-8.01, -3.79, 18.39], [-6.32, -1.72, 19.09], [-7.9, 0.4, 19.89], [-6.32, 2.41, 20.49], [-4.63, -2.33, 21.19], [-3.16, -0.26, 21.89], [-7.9, -5.05, 22.49], [-6.26, -2.96, 23.4], [-1.76, -0.85, 23.98], [-6.23, 1.27, 24.79], [-7.91, 3.29, 25.68], [-3.18, -1.44, 26.16], [-10.99, 0.46, 26.97], [-6.53, -4.19, 27.55], [-4.21, 4.97, 27.64], [-7.56, -4.64, 50.51], [-5.75, 2.77, 50.52], [-6.01, -1.87, 50.77], [-6.76, 1.21, 50.76], [-7.86, 1.08, 49.18], [-5.34, -2.74, 49.18], [-6.56, 3.83, 49.12], [-9.39, 2.31, 49.12], [-7.33, -4.61, 47.49], [-5.88, 2.95, 47.49], [-6.05, -1.87, 47.52], [-6.75, 1.17, 47.52], [-7.84, 1.07, 45.89], [-5.37, -2.72, 45.89], [-6.58, 3.83, 45.89], [-9.37, 2.31, 45.89], [-7.31, -4.6, 44.27], [-5.89, 2.96, 44.27], [-6.05, -1.85, 44.27], [-6.74, 1.17, 44.27], [-7.84, 1.07, 42.64], [-5.37, -2.72, 42.64], [-6.58, 3.83, 42.64], [-9.37, 2.31, 42.64], [-7.31, -4.6, 41.01], [-5.89, 2.96, 41.02], [-6.05, -1.85, 41.02], [-6.74, 1.17, 41.01], [-7.84, 1.07, 39.39], [-5.37, -2.72, 39.39], [-6.58, 3.83, 39.39], [-9.37, 2.31, 39.39], [-7.31, -4.6, 37.76], [-5.89, 2.96, 37.76], [-6.05, -1.85, 37.76], [-6.74, 1.17, 37.76], [-7.84, 1.07, 36.14], [-5.37, -2.72, 36.14], [-6.58, 3.83, 36.14], [-9.37, 2.31, 36.14], [-7.3, -4.62, 34.49], [-5.88, 2.93, 34.56], [-6.08, -1.87, 34.52], [-6.74, 1.16, 34.53], [-7.89, 1.01, 32.94], [-5.37, -2.79, 32.95], [-6.58, 3.81, 32.94], [-9.4, 2.26, 32.8], [-7.3, -4.45, 31.12], [-5.75, 2.87, 31.45], [-6.2, -1.92, 31.38], [-6.61, 1.12, 31.47], [-7.71, 1.51, 29.89], [-5.17, -2.45, 29.85], [-6.69, 3.37, 29.8], [-6.15, -4.18, 29.41], [-5.45, -0.1, 50.51], [-0.49, 0.49, 50.52], [-3.9, 2.67, 50.77], [-1.5, -1.06, 50.76], [-2.6, -1.19, 49.18], [-3.24, 1.8, 49.18], [-1.3, 1.56, 49.12], [-4.12, 0.04, 49.12], [-5.23, -0.07, 47.49], [-0.62, 0.68, 47.49], [-3.94, 2.67, 47.52], [-4.65, 5.71, 47.52], [-2.57, -1.2, 45.89], [-3.26, 1.82, 45.89], [-1.31, 1.56, 45.89], [-4.11, 0.04, 45.89], [-5.21, -0.06, 44.27], [-0.63, 0.69, 44.27], [-3.95, 2.69, 44.27], [-4.63, 5.71, 44.27], [-2.57, -1.2, 42.64], [-3.26, 1.82, 42.64], [-1.31, 1.56, 42.64], [-4.11, 0.04, 42.64], [-5.21, -0.06, 41.01], [-0.63, 0.69, 41.02], [-3.95, 2.69, 41.02], [-4.63, 5.71, 41.01], [-2.57, -1.2, 39.39], [-3.26, 1.82, 39.39], [-1.31, 1.56, 39.39], [-4.11, 0.04, 39.39], [-5.21, -0.06, 37.76], [-0.63, 0.69, 37.76], [-3.95, 2.69, 37.76], [-4.63, 5.71, 37.76], [-2.57, -1.2, 36.14], [-3.26, 1.82, 36.14], [-1.31, 1.56, 36.14], [-4.11, 0.04, 36.14], [-5.24, -0.09, 34.57], [-0.6, 0.71, 34.55], [-3.93, 2.71, 34.51], [-4.59, 5.73, 34.53], [-2.56, -1.24, 32.95], [-3.22, 1.79, 32.95], [-1.28, 1.56, 32.85], [-4.05, 0.01, 33.02], [-5.23, -0.19, 31.5], [-0.5, 0.43, 31.52], [-3.84, 2.53, 31.21], [-4.57, 5.57, 31.32], [-2.49, -1.73, 29.72], [-3.33, 1.24, 29.82], [-1.89, 2.04, 28.83], [-4.02, -0.53, 29.99], [-3.35, 4.44, 50.51], [-7.86, -1.78, 50.52], [-11.28, 0.4, 50.77], [-8.87, -3.33, 50.76], [-9.97, -3.46, 49.18], [-10.61, -0.47, 49.18], [-8.67, -0.71, 49.12], [-11.49, -2.23, 49.12], [-3.12, 4.47, 47.49], [-7.99, -1.6, 47.49], [-11.31, 0.4, 47.52], [-8.86, -3.37, 47.52], [-9.95, -3.47, 45.89], [-10.63, -0.45, 45.89], [-8.69, -0.71, 45.89], [-11.48, -2.23, 45.89], [-3.1, 4.48, 44.27], [-8.0, -1.58, 44.27], [-11.32, 0.42, 44.27], [-8.85, -3.37, 44.27], [-9.95, -3.47, 42.64], [-10.63, -0.45, 42.64], [-8.69, -0.71, 42.64], [-11.48, -2.23, 42.64], [-3.1, 4.48, 41.01], [-8.0, -1.58, 41.02], [-11.32, 0.42, 41.02], [-8.85, -3.37, 41.01], [-9.95, -3.47, 39.39], [-10.63, -0.45, 39.39], [-8.69, -0.71, 39.39], [-11.48, -2.23, 39.39], [-3.1, 4.48, 37.76], [-8.0, -1.58, 37.76], [-11.32, 0.42, 37.76], [-8.85, -3.37, 37.76], [-9.95, -3.47, 36.14], [-10.63, -0.45, 36.14], [-8.69, -0.71, 36.14], [-11.48, -2.23, 36.14], [-3.06, 4.5, 34.5], [-8.03, -1.62, 34.53], [-11.31, 0.41, 34.48], [-8.86, -3.42, 34.48], [-9.9, -3.44, 32.81], [-10.63, -0.43, 32.83], [-8.72, -0.77, 32.92], [-11.47, -2.24, 32.85], [-2.98, 4.33, 31.16], [-8.11, -1.48, 31.15], [-11.3, 0.56, 31.21], [-8.92, -3.34, 31.1], [-10.06, -3.39, 29.45], [-10.55, -0.34, 29.61], [-8.69, -0.13, 29.91], [-11.39, -2.03, 29.66]], "relaxed_positions_A": [[-9.64, -4.25, 7.55], [-2.21, 4.02, 6.83], [-9.83, -1.41, 8.26], [-4.58, 1.2, 8.74], [-3.07, 3.36, 9.19], [-7.75, -1.42, 10.01], [-9.47, -6.11, 10.68], [-1.57, 2.71, 11.27], [-9.48, -1.98, 12.09], [-4.85, 0.09, 12.79], [-3.16, 2.15, 13.49], [-7.9, -2.54, 14.29], [-3.16, 6.29, 14.89], [-1.47, 1.55, 15.59], [-9.48, -3.19, 16.29], [-11.06, -1.17, 16.89], [-3.16, 0.95, 17.69], [-4.85, 3.02, 18.39], [-3.16, 5.09, 19.09], [-1.58, 0.4, 19.89], [-9.48, -4.4, 20.49], [-10.95, -2.33, 21.19], [-9.48, -0.26, 21.89], [-4.74, 1.76, 22.49], [-3.24, 3.93, 23.25], [-7.95, -0.8, 23.95], [-9.39, -5.74, 24.71], [-10.95, -3.53, 25.25], [-9.52, -1.45, 25.93], [-4.6, 0.66, 26.96], [-2.86, 2.62, 27.34], [-8.07, -2.18, 27.94], [-6.48, 2.56, 7.55], [-5.37, -2.79, 6.83], [-3.51, -1.41, 8.26], [-10.9, 1.2, 8.74], [-6.23, -3.45, 9.19], [-4.59, 5.39, 10.01], [-6.31, 0.7, 10.68], [-7.89, 2.71, 11.27], [-3.16, -1.98, 12.09], [-11.17, 0.09, 12.79], [-9.48, 2.15, 13.49], [-4.74, 4.28, 14.29], [-6.32, -0.52, 14.89], [-7.79, 1.55, 15.59], [-6.32, 3.62, 16.29], [-4.74, -1.17, 16.89], [-9.48, 0.95, 17.69], [-8.01, -3.79, 18.39], [-6.32, -1.72, 19.09], [-7.9, 0.4, 19.89], [-6.32, 2.41, 20.49], [-4.63, -2.33, 21.19], [-3.16, -0.26, 21.89], [-7.9, -5.05, 22.49], [-6.25, -2.97, 23.39], [-1.77, -0.85, 23.99], [-6.22, 1.26, 24.78], [-7.89, 3.3, 25.68], [-3.17, -1.43, 26.17], [-10.99, 0.49, 26.97], [-6.51, -4.17, 27.54], [-4.2, 4.97, 27.64], [-7.57, -4.67, 50.51], [-5.76, 2.74, 50.52], [-6.02, -1.89, 50.77], [-6.77, 1.19, 50.76], [-7.88, 1.06, 49.18], [-5.35, -2.77, 49.18], [-6.57, 3.8, 49.12], [-9.4, 2.28, 49.12], [-7.34, -4.63, 47.49], [-5.9, 2.92, 47.49], [-6.06, -1.89, 47.52], [-6.76, 1.14, 47.52], [-7.85, 1.05, 45.89], [-5.38, -2.74, 45.89], [-6.59, 3.8, 45.89], [-9.38, 2.28, 45.89], [-7.32, -4.63, 44.26], [-5.9, 2.94, 44.26], [-6.06, -1.87, 44.26], [-6.75, 1.15, 44.26], [-7.85, 1.05, 42.64], [-5.38, -2.74, 42.64], [-6.59, 3.8, 42.64], [-9.38, 2.28, 42.64], [-7.32, -4.63, 41.01], [-5.9, 2.94, 41.01], [-6.06, -1.87, 41.01], [-6.75, 1.15, 41.01], [-7.85, 1.05, 39.39], [-5.38, -2.74, 39.39], [-6.59, 3.8, 39.39], [-9.38, 2.28, 39.39], [-7.32, -4.63, 37.76], [-5.9, 2.94, 37.76], [-6.06, -1.87, 37.76], [-6.75, 1.15, 37.76], [-7.85, 1.05, 36.14], [-5.38, -2.74, 36.14], [-6.59, 3.8, 36.14], [-9.38, 2.28, 36.14], [-7.31, -4.64, 34.48], [-5.89, 2.91, 34.55], [-6.09, -1.89, 34.53], [-6.76, 1.14, 34.53], [-7.9, 0.99, 32.93], [-5.38, -2.8, 32.94], [-6.59, 3.81, 32.95], [-9.41, 2.25, 32.8], [-7.29, -4.46, 31.08], [-5.74, 2.87, 31.46], [-6.2, -1.92, 31.38], [-6.6, 1.13, 31.49], [-7.69, 1.53, 29.89], [-5.17, -2.44, 29.84], [-6.68, 3.37, 29.81], [-6.13, -4.16, 29.4], [-5.46, -0.13, 50.51], [-0.5, 0.47, 50.52], [-3.91, 2.65, 50.77], [-1.51, -1.09, 50.76], [-2.61, -1.21, 49.18], [-3.25, 1.78, 49.18], [-1.31, 1.53, 49.12], [-4.13, 0.01, 49.12], [-5.24, -0.09, 47.49], [-0.63, 0.65, 47.49], [-3.95, 2.65, 47.52], [-4.66, 5.68, 47.52], [-2.58, -1.22, 45.89], [-3.27, 1.8, 45.89], [-1.32, 1.53, 45.89], [-4.12, 0.01, 45.89], [-5.22, -0.08, 44.26], [-0.64, 0.66, 44.26], [-3.96, 2.67, 44.26], [-4.64, 5.69, 44.26], [-2.58, -1.22, 42.64], [-3.27, 1.8, 42.64], [-1.32, 1.53, 42.64], [-4.12, 0.01, 42.64], [-5.22, -0.08, 41.01], [-0.64, 0.66, 41.01], [-3.96, 2.67, 41.01], [-4.64, 5.69, 41.01], [-2.58, -1.22, 39.39], [-3.27, 1.8, 39.39], [-1.32, 1.53, 39.39], [-4.12, 0.01, 39.39], [-5.22, -0.08, 37.76], [-0.64, 0.66, 37.76], [-3.96, 2.67, 37.76], [-4.64, 5.69, 37.76], [-2.58, -1.22, 36.14], [-3.27, 1.8, 36.14], [-1.32, 1.53, 36.14], [-4.12, 0.01, 36.14], [-5.25, -0.11, 34.56], [-0.6, 0.69, 34.53], [-3.94, 2.69, 34.51], [-4.6, 5.71, 34.54], [-2.56, -1.24, 32.94], [-3.22, 1.79, 32.94], [-1.28, 1.54, 32.85], [-4.05, 0.01, 33.03], [-5.23, -0.19, 31.49], [-0.51, 0.43, 31.49], [-3.83, 2.52, 31.2], [-4.57, 5.57, 31.33], [-2.48, -1.73, 29.71], [-3.35, 1.23, 29.79], [-1.89, 2.04, 28.83], [-4.02, -0.55, 29.98], [-3.36, 4.41, 50.51], [-7.87, -1.8, 50.52], [-11.29, 0.38, 50.77], [-8.88, -3.36, 50.76], [-9.98, -3.48, 49.18], [-10.62, -0.5, 49.18], [-8.68, -0.74, 49.12], [-11.5, -2.26, 49.12], [-3.13, 4.45, 47.49], [-8.0, -1.62, 47.49], [-11.32, 0.38, 47.52], [-8.87, -3.4, 47.52], [-9.96, -3.49, 45.89], [-10.64, -0.47, 45.89], [-8.7, -0.74, 45.89], [-11.49, -2.26, 45.89], [-3.11, 4.46, 44.26], [-8.01, -1.61, 44.26], [-11.33, 0.4, 44.26], [-8.86, -3.39, 44.26], [-9.96, -3.49, 42.64], [-10.64, -0.47, 42.64], [-8.7, -0.74, 42.64], [-11.49, -2.26, 42.64], [-3.11, 4.46, 41.01], [-8.01, -1.61, 41.01], [-11.33, 0.4, 41.01], [-8.86, -3.39, 41.01], [-9.96, -3.49, 39.39], [-10.64, -0.47, 39.39], [-8.7, -0.74, 39.39], [-11.49, -2.26, 39.39], [-3.11, 4.46, 37.76], [-8.01, -1.61, 37.76], [-11.33, 0.4, 37.76], [-8.86, -3.39, 37.76], [-9.96, -3.49, 36.14], [-10.64, -0.47, 36.14], [-8.7, -0.74, 36.14], [-11.49, -2.26, 36.14], [-3.07, 4.48, 34.48], [-8.04, -1.64, 34.52], [-11.31, 0.38, 34.48], [-8.87, -3.44, 34.48], [-9.9, -3.45, 32.8], [-10.64, -0.44, 32.8], [-8.73, -0.79, 32.92], [-11.47, -2.25, 32.85], [-2.98, 4.32, 31.14], [-8.12, -1.49, 31.14], [-11.31, 0.56, 31.2], [-8.91, -3.35, 31.1], [-10.04, -3.4, 29.44], [-10.54, -0.34, 29.58], [-8.69, -0.09, 29.96], [-11.35, -2.03, 29.68]], "largest_force_eV_per_A": 0.047}, "notes_on_the_results": {"warnings": ["In r²SCAN's narrower gaps the two crystals' bands overlap, so charge that passes between them may make the offsets too small."]}, "run_times": ["structure search with the learned potential PET-MAD and D3 (232 atoms): 705 s on 16 vCPUs (AMD EPYC).", "r²SCAN+rVV10 potentials and edges of a bulk crystal in our DFT code, 2 runs (4 to 8 atoms): 4 to 8 s each on 16 vCPUs (AMD EPYC).", "HSE06 band edges of a bulk crystal in our DFT code, 2 runs (4 to 8 atoms): 13 s each on 16 vCPUs (AMD EPYC, Intel Xeon).", "r²SCAN+rVV10 relaxation of a slab in our DFT code, 5 runs (64 to 232 atoms): 73 to 792 s each on 16 vCPUs (AMD EPYC, Intel Xeon).", "r²SCAN+rVV10 single point of a slab in our DFT code, 5 runs (64 to 232 atoms): 48 to 588 s each on 16 vCPUs (AMD EPYC, Intel Xeon)."]}